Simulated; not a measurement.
{"property": "how strain changes a point defect's energies", "host": "crystalline InGaZnO4 with Ga and Zn ordered", "formula": "InGaZnO4", "defect": "Cr on a site of Ga", "symbol": "Cr_Ga", "method": "Plane-wave PAW DFT, in a supercell of 168 sites with one k-point away from Γ, Gaussian smearing of 0.01 eV and no symmetry, at 0 K and without vibrations, dispersion or spin–orbit coupling. Each charge starts from its own lowest site, structure and spin, which a search of many sites, rebonded shapes and random moves had found in r²SCAN and HSE06, without strain. HSE06 relaxed the atoms to 0.005 eV/Å without strain, and to 0.01 at each strain of the series. DD-r²SCAN and r²SCAN each moved the atoms again, without strain. Each method has its own lattice and elastic constants, and its cutoff's middle is 510 eV in HSE06, 570 eV in DD-r²SCAN and 570 eV in r²SCAN. DD-r²SCAN is a dielectric-dependent global hybrid on r²SCAN, whose 24.7% of exact exchange is the inverse of r²SCAN's optical permittivity. Each relaxed cell was searched for lower electronic states, with an open shell's net spin held. A strained one starts from the unstrained structure and magnetic order, so another form may come lower under strain. Dipoles come from the stress less the perfect supercell's, averaged over the defect's own symmetry. Charged formation energies have Kumagai and Oba's correction, with r²SCAN's static permittivity and its slope in the strain. Their dipoles take the band edge's own slope, in place of the program's estimated offset.", "known_error": "Against measurements, and as a share of their mean size, HSE06 missed the volumes of 12 dopants in Si, Ge, GaAs and diamond by 20% on average, the pressure shifts of 16 levels in Si, Ge, GaAs and InP by 19%, and the traceless dipoles of 6 defects in Si and diamond by 26%, with every clear sign right. Most of those levels' shifts are largely the band's own. No other host was checked, and so no oxide or nitride.", "definitions": "Strain and stress are positive in tension. The conventional cell's a lies along x and its b in the plane of x and y, and tensors are listed as xx, yy, zz, yz, xz and xy. The elastic dipole is minus the formation energy's slope in the strain, with the atoms' chemical potentials fixed. The relaxation volume is that energy's slope in the pressure, where 1 Å³ is 6.24 meV/GPa. It's the crystal's change of volume at a fixed number of sites. An atom's listed neighbours are only its nearest, and may leave out bonds that are over about a tenth longer. A charged defect's values depend on where its electrons go, and have the Fermi level tied to the valence band's top unless they name the conduction band. Where a strain splits either edge, dipoles and slopes take its mean, while the series takes the highest valence state and the lowest conduction one. Under biaxial strain the crystal is a film on the named plane with a free face, and under uniaxial stress a bar along the named direction with free sides, both by linear elasticity. The values hold only for the printed form and its copies under the host's symmetry. Any form on an unlike site or along an unlike bond wasn't strained, though it can lie close in energy and have slopes of the other sign.", "notes": ["All the methods share a supercell and k-point that needn't have the host's symmetry. Where an unpaired electron has nearly equal orbitals to choose from, that can pick one or turn the dipole."], "host_crystal": {"space_group": "P2/m", "a_b_c_Å": {"HSE06": [5.751, 3.292, 8.862], "DD-r²SCAN": [5.718, 3.272, 8.774], "r²SCAN": [5.758, 3.296, 8.828]}, "β_in_HSE06_degrees": 103.1, "volume_per_atom_Å3": {"HSE06": 11.67, "DD-r²SCAN": 11.42, "r²SCAN": 11.65}, "bulk_modulus_GPa": {"HSE06": 171, "DD-r²SCAN": 189, "r²SCAN": 176}, "elastic_constants_in_HSE06_GPa": {"C11": 278, "C12": 146, "C13": 133, "C15": 8, "C22": 283, "C23": 132, "C25": -10, "C33": 206, "C35": 2, "C44": 73, "C46": -11, "C55": 71, "C66": 66}, "band_gap_eV": {"HSE06": 3.03, "DD-r²SCAN": 4.2, "r²SCAN": 1.79}, "gap_under_pressure_meV_per_GPa": {"HSE06": 23.1, "DD-r²SCAN": 23.0, "r²SCAN": 19.7}, "dipole_to_add_per_unit_charge_for_the_conduction_band_in_HSE06_eV": [6.1, 8.3, 1.0, 0.0, 0.0, 0.0]}, "states": [{"charge": 2, "net_spin_μB": 1, "structure_in_HSE06": {"point_group_within_0.04_Å": "m", "in_words": "One Cr has 4 O at 1.62 to 1.80 Å and 1 O at 2.17 Å, and lies on a site of Ga, which in the perfect crystal has 5 neighbours at a mean 1.95 Å. The host's other largest moves are O by 0.36 Å. The largest moments, in μB, are 0.98 on Cr.", "nearest_atoms_Å": ["Cr 0.00 0.00 0.00", "O -1.62 0.01 -0.10", "O 0.86 1.51 -0.21", "O 0.87 -1.51 -0.20", "O 0.10 0.00 1.80", "O -0.04 0.00 -2.17"]}, "Bader_charges_and_volumes_in_HSE06": "Cr +2.21 e and 7.0 Å³; the perfect host's Ga +1.99 e and 8.0 Å³; the perfect host's In +1.98 e and 11.6 Å³; the perfect host's O -1.33 e and 13.1 Å³; the perfect host's Zn +1.35 e and 9.8 Å³", "elastic_dipole_eV": {"HSE06": [3.4, -1.6, 8.9, 0.0, 0.9, 0.0], "DD-r²SCAN": [3.3, -1.7, 9.7, 0.0, 0.8, 0.0], "r²SCAN": [3.5, -0.8, 10.2, 0.0, 0.4, 0.0]}, "relaxation_volume_Å3": {"HSE06": 4.7, "DD-r²SCAN": 4.4, "r²SCAN": 5.0}, "relaxation_volume_with_the_Fermi_level_at_the_conduction_band_Å3": {"HSE06": 12.1, "DD-r²SCAN": 11.8, "r²SCAN": 11.4}, "slopes_of_the_formation_energy": {"meV_per_%_of_biaxial_strain": {"(0 0 1)": {"HSE06": 96, "DD-r²SCAN": 102, "r²SCAN": 99}}, "meV_per_%_of_strain_under_uniaxial_stress": {"[1 0 0]": {"HSE06": 2, "DD-r²SCAN": 1, "r²SCAN": 5}}}}, {"charge": 1, "net_spin_μB": 2, "structure_in_HSE06": {"point_group_within_0.04_Å": "m", "in_words": "One Cr has 4 O at 1.74 to 1.90 Å and 1 O at 2.10 Å, and lies on a site of Ga, which in the perfect crystal has 5 neighbours at a mean 1.95 Å. The largest moments, in μB, are 1.87 on Cr.", "nearest_atoms_Å": ["Cr 0.00 0.00 0.00", "O -1.73 0.00 -0.15", "O 0.86 1.58 -0.16", "O 0.86 -1.58 -0.16", "O 0.02 0.00 1.90", "O -0.04 0.00 -2.10"]}, "Bader_charges_and_volumes_in_HSE06": "Cr +2.10 e and 7.6 Å³", "elastic_dipole_eV": {"HSE06": [-0.4, -2.2, 2.7, 0.0, 0.1, 0.0], "DD-r²SCAN": [-0.2, -2.0, 3.5, 0.0, 0.0, 0.0], "r²SCAN": [0.0, -1.5, 3.6, 0.0, -0.1, 0.0]}, "relaxation_volume_Å3": {"HSE06": 0.7, "DD-r²SCAN": 1.0, "r²SCAN": 1.2}, "relaxation_volume_with_the_Fermi_level_at_the_conduction_band_Å3": {"HSE06": 4.4, "DD-r²SCAN": 4.7, "r²SCAN": 4.4}, "slopes_of_the_formation_energy": {"meV_per_%_of_biaxial_strain": {"(0 0 1)": {"HSE06": 61, "DD-r²SCAN": 66, "r²SCAN": 59}}, "meV_per_%_of_strain_under_uniaxial_stress": {"[1 0 0]": {"HSE06": 10, "DD-r²SCAN": 10, "r²SCAN": 10}}}}, {"charge": 0, "net_spin_μB": 3, "structure_in_HSE06": {"point_group_within_0.04_Å": "m", "in_words": "One Cr has 5 O at 1.90 to 2.04 Å, and lies on a site of Ga, which in the perfect crystal has 5 neighbours at a mean 1.95 Å. The largest moments, in μB, are 2.74 on Cr.", "nearest_atoms_Å": ["Cr 0.00 0.00 0.00", "O -1.88 0.00 -0.25", "O 0.83 1.75 -0.14", "O 0.84 -1.75 -0.14", "O -0.03 0.00 1.97", "O -0.04 0.00 -2.04"]}, "Bader_charges_and_volumes_in_HSE06": "Cr +1.89 e and 8.8 Å³", "elastic_dipole_eV": {"HSE06": [-0.6, 4.3, -0.2, 0.0, 0.1, 0.0], "DD-r²SCAN": [-0.1, 4.8, 0.3, 0.0, 0.1, 0.0], "r²SCAN": [-0.6, 4.2, 0.0, 0.0, 0.1, 0.0]}, "relaxation_volume_Å3": {"HSE06": 0.7, "DD-r²SCAN": 1.1, "r²SCAN": 0.9}, "slopes_of_the_formation_energy": {"meV_per_%_of_biaxial_strain": {"(0 0 1)": {"HSE06": -40, "DD-r²SCAN": -43, "r²SCAN": -36}}, "meV_per_%_of_strain_under_uniaxial_stress": {"[1 0 0]": {"HSE06": 18, "DD-r²SCAN": 19, "r²SCAN": 21}}}}], "levels": [{"transition": "(+2/+1)", "above_the_valence_band_eV": {"HSE06": 0.44, "DD-r²SCAN": 0.58, "r²SCAN": 0.01}, "growth_of_its_distance_from_the_valence_band_meV_per_GPa": {"HSE06": -25, "DD-r²SCAN": -21, "r²SCAN": -24}, "growth_of_its_distance_from_the_conduction_band_meV_per_GPa": {"HSE06": 48, "DD-r²SCAN": 44, "r²SCAN": 43}}, {"transition": "(+1/0)", "above_the_valence_band_eV": {"HSE06": 2.01, "DD-r²SCAN": 2.27, "r²SCAN": 1.45}, "growth_of_its_distance_from_the_valence_band_meV_per_GPa": {"HSE06": 0, "DD-r²SCAN": 1, "r²SCAN": -2}, "growth_of_its_distance_from_the_conduction_band_meV_per_GPa": {"HSE06": 23, "DD-r²SCAN": 22, "r²SCAN": 22}}], "agreement_of_the_methods": "Each of the defect's volumes and slopes has 3 methods. Of the 13 that aren't close to zero, they agree on every sign, and their range is a median 10% of the largest size. They agree on the order of the charges' volumes.", "series_in_HSE06": {"hydrostatic_pressure": {"volume_change_%": [-1.5, 0.0, 1.5], "pressure_GPa": [2.68, 0.0, -2.45], "band_gap_eV": [3.092, 3.032, 2.974], "charge_+2": {"change_in_formation_energy_meV": [74, 0, -75], "the_same_at_the_conduction_band_meV": [193, 0, -192], "mean_distance_from_Cr_to_its_4_nearest_O_Å": [1.729, 1.732, 1.734]}, "charge_+1": {"change_in_formation_energy_meV": [12, 0, -11], "the_same_at_the_conduction_band_meV": [72, 0, -69], "mean_distance_from_Cr_to_its_4_nearest_O_Å": [1.809, 1.814, 1.819]}, "charge_0": {"change_in_formation_energy_meV": [11, 0, -12], "mean_distance_from_Cr_to_its_5_nearest_O_Å": [1.949, 1.958, 1.967]}, "(+2/+1)_above_the_valence_band_eV": [0.381, 0.442, 0.506], "(+1/0)_above_the_valence_band_eV": [2.013, 2.014, 2.013]}, "biaxial_strain_on_(0 0 1)": {"strain_%": [-2.0, -1.0, 0.0, 1.0, 2.0], "stress_GPa": [-5.47, -2.64, 0.0, 2.47, 4.77], "volume_change_per_unit_strain": 0.71, "band_gap_eV": [3.303, 3.166, 3.032, 2.904, 2.783], "rise_of_the_valence_top_beyond_its_mean_slope_meV": [0, 0, 0, -1, -5], "charge_+2": {"change_in_formation_energy_meV": [-184, -90, 0, 83, 154], "the_same_at_the_conduction_band_meV": [357, 177, 0, -174, -345], "mean_distance_from_Cr_to_its_4_nearest_O_Å": [1.725, 1.729, 1.732, 1.735, 1.738]}, "charge_+1": {"change_in_formation_energy_meV": [-120, -60, 0, 57, 107], "the_same_at_the_conduction_band_meV": [150, 73, 0, -72, -143], "mean_distance_from_Cr_to_its_4_nearest_O_Å": [1.806, 1.81, 1.814, 1.818, 1.821]}, "charge_0": {"change_in_formation_energy_meV": [89, 42, 0, -37, -68], "mean_distance_from_Cr_to_its_5_nearest_O_Å": [1.954, 1.956, 1.958, 1.96, 1.962]}, "(+2/+1)_above_the_valence_band_eV": [0.506, 0.473, 0.442, 0.416, 0.395], "(+1/0)_above_the_valence_band_eV": [2.224, 2.117, 2.014, 1.92, 1.839]}, "uniaxial_stress_along_[1 0 0]": {"strain_%": [-1.0, 0.0, 1.0], "stress_GPa": [-1.73, 0.0, 1.7], "volume_change_per_unit_strain": 0.24, "band_gap_eV": [3.063, 3.032, 3.002], "charge_+2": {"change_in_formation_energy_meV": [0, 0, -3], "the_same_at_the_conduction_band_meV": [61, 0, -64], "mean_distance_from_Cr_to_its_4_nearest_O_Å": [1.732, 1.732, 1.732]}, "charge_+1": {"change_in_formation_energy_meV": [-10, 0, 8], "the_same_at_the_conduction_band_meV": [21, 0, -23], "mean_distance_from_Cr_to_its_4_nearest_O_Å": [1.813, 1.814, 1.815]}, "charge_0": {"change_in_formation_energy_meV": [-19, 0, 18], "mean_distance_from_Cr_to_its_5_nearest_O_Å": [1.958, 1.958, 1.959]}, "(+2/+1)_above_the_valence_band_eV": [0.433, 0.442, 0.454], "(+1/0)_above_the_valence_band_eV": [2.005, 2.014, 2.025]}}, "run_times": ["HSE06 relaxation and search for lower states of the perfect supercell, in the DFT code (168 atoms): 39 s on one H100.", "HSE06 relaxation and search for lower states, in the DFT code, 2 runs (168 atoms): 38 to 53 s each on one H200.", "HSE06 relaxations and searches for lower states under strain of the perfect supercell, in the DFT code, 3 runs (168 atoms): 62 to 110 s each on one H200.", "HSE06 relaxations and searches for lower states under strain, in the DFT code, 2 runs (168 atoms): 242 to 358 s each on one H100.", "HSE06 relaxation and search for lower states, in the DFT code (168 atoms): 49 s on one H100.", "HSE06 relaxations and searches for lower states under strain, in the DFT code (168 atoms): 270 s on one H200.", "DD-r²SCAN relaxation and search for lower states of the perfect supercell, in the DFT code (168 atoms): 48 s on one H200.", "DD-r²SCAN relaxation and search for lower states, in the DFT code, 2 runs (168 atoms): 58 to 70 s each on one H200.", "DD-r²SCAN relaxation and search for lower states, in the DFT code (168 atoms): 57 s on one H100.", "r²SCAN relaxation and search for lower states of the perfect supercell, in the DFT code (168 atoms): 88 s on 16 vCPUs (AMD EPYC).", "r²SCAN relaxation and search for lower states, in the DFT code, 3 runs (168 atoms): 290 to 350 s each on 16 vCPUs (AMD EPYC, Intel Xeon)."]}